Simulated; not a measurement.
{"formula": "AlPS4", "space_group": "P2_1/c", "property": "effective masses", "method": {"name": "r²SCAN+rVV10 without spin–orbit coupling or phonons, as the bare bands' conductivity masses, averaged over each edge's carriers at 300 K", "program": "The DFT code and BoltzTraP2 26.3.1", "known_error": "In our tests against HSE06 with spin–orbit coupling, r²SCAN's mean masses were 8% off for the electrons of 12 semiconductors and 13% off for the holes of nine, which were mostly too light."}, "notes": ["The layers lie in the bc plane.", "A carrier's mass is the harmonic mean over directions.", "The distance to the next band is the least at one k-point, among the states within 0.1 eV of the edge.", "Coordinates of k are in the reciprocal axes of the conventional cell.", "The remaining notes are on the crystal's structure and ground state.", "The gap in r²SCAN+rVV10 is typically 20 to 30% too narrow, by our tests."], "values": {"electron_mass_mₑ": 0.96, "electron_masses_by_direction_mₑ": {"along b": 0.68, "at 5° from c": 0.71, "at 5° from the normal to the bc plane": 4.5}, "electron_mass_within_layers_mₑ": 0.69, "electron_density_of_states_mass_mₑ": 1.9, "effective_density_of_conduction_states_at_300_K_per_cm3": 6.5e+19, "conduction_bottom_at": "near k = (0.17, 0, 0.09)", "distance_to_the_next_conduction_band_eV": 0.15, "hole_mass_mₑ": 1.6, "hole_masses_by_direction_mₑ": {"at 4° from c": 0.74, "along b": 2.1, "at 4° from the normal to the bc plane": 24}, "hole_mass_within_layers_mₑ": 1.1, "hole_density_of_states_mass_mₑ": 2.7, "effective_density_of_valence_states_at_300_K_per_cm3": 1.1e+20, "valence_top_at": "zone-boundary point k = (0.5, 0, 0)", "distance_to_the_next_valence_band_eV": 0.22}, "structure": {"cell": {"a": 8.266, "b": 7.828, "c": 11.798, "beta": 133.36}, "sites": [["Al", "4e", 0.12, 0.032, 0.3854], ["P", "4e", 0.1389, 0.24, 0.6504], ["S", "4e", 0.2009, 0.7321, 0.9916], ["S", "4e", 0.2423, 0.2319, 0.0352], ["S", "4e", 0.2498, 0.0187, 0.7778], ["S", "4e", 0.2755, 0.0424, 0.2855]], "relaxed_in": "r²SCAN+rVV10", "starting_structure": "a guess, made by putting other elements into another crystal's structure, and relaxing or resizing it with learned potentials"}, "ground_state": {"method": "r²SCAN+rVV10", "program": "dft", "energy_above_hull_meV_per_atom": 0, "magnetic_order": "none"}, "run_times": {"this_property": ["r²SCAN+rVV10 single point with band energies, 7 runs (24 atoms, 3×3×3 k-mesh): from 7 s (bands at 21 k-points) to 36 s (bands at 320 k-points) on 16 vCPUs (AMD EPYC), summing to 1.9 min.", "BoltzTraP2, band interpolation and Boltzmann transport (24 atoms, 7 bands, 493 irreducible k-points): 10 s on 4 vCPUs (AMD EPYC).", "Together these used 32 vCPU-minutes."]}}